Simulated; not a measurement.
{"material": "amorphous Ge₂₅Sb₂₃S₅₂", "family": "chalcogenide glasses", "design": {"Ge": 25, "As": 0, "Sb": 23, "Si": 0, "Ga": 0, "chalcogens": {"S": 100}}, "nominal_atomic_percent": {"Ge": 25, "Sb": 23, "S": 52.0}, "method": "One small cell of this glass, which a learned potential quenched from the melt. r²SCAN-D3 in the DFT code relaxed the atoms without spin, in a cell whose volume the potential had set, and HSE06 was run on the result. A gap lies between a cell's highest filled and lowest empty levels at Γ. The gap without tail states leaves about four orbitals per hundred atoms out of each band. The formation energy is from the elements' crystals, with no correction. The quench is many orders of magnitude faster than any real melt's, and the glass has no hydrogen or pores, so a deposited film may be denser or lighter. This composition may crystallise or unmix when it is really melted. In tests r²SCAN-D3 lowered the potential's resting cells by 20 to 75 meV/atom, so the potential's structures are approximate.", "check_against_measurements": "None of these values has been checked against measurements.", "atoms_in_the_cell": {"Ge": 20, "S": 41, "Sb": 18}, "shows_crystalline_order": false, "formation_energy_ev_per_atom": -0.178, "r2scan_gap_ev": 1.046, "r2scan_gap_without_tail_states_ev": 1.798, "hse06_gap_ev": 1.375, "hse06_gap_without_tail_states_ev": 2.222, "relaxation": {"converged": true, "steps": 33, "energy_change_ev": -4.571, "largest_force_left_ev_per_angstrom": 0.04}, "structure_from_the_learned_potential": {"cubic_cell_side_angstrom": 12.929, "positions_angstrom": {"Ge": [[11.931, 12.925, 7.166], [1.651, 2.427, 7.604], [2.367, 5.164, 1.72], [11.579, 3.347, 5.576], [10.318, 9.844, 12.361], [11.328, 3.028, 8.842], [6.679, 4.152, 8.606], [9.722, 11.342, 8.609], [7.352, 11.82, 12.286], [2.473, 5.319, 5.556], [6.005, 3.825, 4.946], [7.969, 10.435, 10.273], [9.149, 0.446, 0.082], [9.786, 10.19, 3.133], [5.798, 0.491, 5.533], [4.652, 6.546, 11.932], [9.349, 8.97, 5.823], [6.704, 0.924, 2.263], [6.456, 7.517, 2.345], [0.409, 4.062, 0.515]], "S": [[7.174, 2.351, 9.797], [10.135, 4.863, 4.803], [2.435, 3.937, 3.631], [4.819, 5.981, 5.434], [12.854, 4.215, 7.273], [8.484, 8.633, 1.824], [4.595, 11.706, 4.743], [6.754, 12.686, 7.41], [10.874, 0.548, 3.842], [7.478, 5.999, 9.575], [12.379, 4.772, 11.527], [5.425, 12.757, 11.498], [7.849, 7.331, 5.842], [10.237, 1.306, 11.229], [7.554, 1.181, 4.302], [1.38, 2.07, 0.047], [2.381, 7.857, 8.21], [11.463, 10.876, 10.304], [6.718, 11.599, 1.79], [2.661, 11.386, 9.5], [10.381, 1.896, 6.913], [4.557, 2.268, 6.084], [1.543, 7.328, 4.637], [6.0, 9.874, 9.285], [8.85, 8.558, 11.1], [11.036, 8.656, 4.345], [10.244, 9.213, 7.826], [7.622, 3.89, 6.645], [1.522, 10.562, 12.83], [12.038, 8.111, 12.673], [2.344, 6.942, 11.855], [4.529, 1.365, 2.215], [0.988, 0.843, 5.925], [11.53, 3.58, 1.768], [7.38, 5.458, 2.17], [8.479, 10.799, 4.909], [0.855, 10.416, 6.526], [4.465, 4.587, 8.762], [5.284, 8.182, 0.454], [7.989, 2.179, 0.96], [0.042, 1.221, 9.05]], "Sb": [[1.491, 5.21, 10.25], [4.582, 4.247, 0.406], [12.306, 0.032, 11.48], [0.273, 8.081, 6.859], [5.216, 6.92, 9.243], [11.059, 12.258, 1.73], [3.125, 10.103, 7.442], [0.8, 9.134, 10.959], [0.028, 1.892, 3.779], [4.358, 10.476, 11.073], [5.777, 8.261, 4.914], [11.492, 5.799, 3.006], [5.3, 1.046, 8.921], [0.299, 9.326, 1.64], [2.699, 7.769, 2.414], [9.363, 6.387, 1.054], [3.01, 2.906, 11.326], [4.173, 11.862, 2.314]]}}, "structure_relaxed_by_dft": {"cubic_cell_side_angstrom": 12.929, "positions_angstrom": {"Ge": [[12.123, 12.884, 7.04], [1.402, 3.226, 7.345], [2.312, 5.063, 1.672], [11.231, 3.087, 5.414], [10.767, 9.864, 12.079], [10.973, 3.355, 8.733], [6.778, 4.33, 8.919], [10.021, 10.987, 8.335], [7.178, 11.612, 12.124], [2.435, 5.258, 5.471], [6.276, 3.933, 5.149], [8.117, 10.627, 10.057], [9.002, 0.278, 12.538], [9.799, 11.116, 3.75], [5.955, 0.695, 5.954], [4.475, 6.487, 11.963], [9.302, 8.842, 5.827], [6.747, 0.72, 2.467], [6.479, 7.474, 2.16], [0.327, 3.974, 0.554]], "S": [[7.204, 2.746, 10.396], [9.594, 4.222, 4.42], [2.21, 3.855, 3.587], [4.765, 6.015, 5.546], [12.369, 4.545, 6.701], [8.429, 8.508, 1.82], [4.606, 11.925, 5.401], [6.946, 0.069, 7.846], [11.628, 12.452, 4.731], [7.457, 6.309, 9.654], [12.236, 4.831, 11.706], [5.425, 0.109, 11.491], [7.923, 7.131, 5.469], [10.347, 1.406, 10.986], [7.667, 0.991, 4.502], [1.218, 1.977, 0.035], [2.076, 7.756, 7.981], [11.675, 10.689, 10.119], [6.138, 11.509, 2.103], [2.97, 11.478, 9.053], [10.399, 1.709, 7.022], [4.678, 2.467, 6.149], [1.156, 6.978, 4.441], [6.235, 9.627, 9.133], [8.977, 8.856, 11.323], [10.969, 9.012, 4.309], [10.174, 8.677, 7.853], [7.736, 3.967, 6.994], [1.807, 10.617, 12.688], [11.979, 8.167, 0.072], [2.201, 6.795, 11.84], [4.675, 1.574, 2.549], [1.177, 1.269, 6.031], [11.445, 3.421, 1.723], [7.13, 5.362, 1.854], [8.295, 10.772, 5.533], [1.364, 10.479, 5.884], [4.527, 4.551, 8.932], [4.928, 8.152, 0.561], [8.223, 1.777, 1.194], [0.136, 2.416, 9.255]], "Sb": [[1.174, 4.817, 10.156], [4.482, 4.133, 0.329], [12.381, 0.043, 11.287], [0.172, 8.375, 6.33], [5.125, 6.983, 9.367], [11.093, 11.985, 0.75], [3.332, 9.81, 7.228], [1.792, 8.957, 10.622], [12.878, 1.61, 3.891], [4.436, 10.335, 10.758], [5.803, 8.104, 4.707], [11.091, 5.529, 3.012], [5.454, 1.323, 9.376], [0.552, 9.527, 1.509], [2.666, 7.657, 2.488], [9.222, 6.353, 0.919], [2.877, 2.804, 11.288], [3.957, 12.215, 3.041]]}}, "run_times": ["a learned potential's quench at 0.5 K/ps in LAMMPS, 4 melts to a run, 4 runs (400 atoms): 5,511 to 5,927 s each on 4 vCPUs (Intel Xeon).", "a learned potential's quench of 6 small cells in LAMMPS (79 atoms): 207 s on 4 vCPUs (Intel Xeon).", "r²SCAN-D3 relaxation, 6 runs (77 to 79 atoms): 144 to 258 s each on 16 vCPUs (AMD EPYC, Intel Xeon).", "r²SCAN-D3 single point, 6 runs (77 to 79 atoms): 7 to 22 s each on 16 vCPUs (AMD EPYC, Intel Xeon).", "HSE06 single point, 6 runs (77 to 79 atoms): 18 to 58 s each on 16 vCPUs (AMD EPYC, Intel Xeon)."]}